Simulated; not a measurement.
{"formula": "La2MoN4", "space_group": "P2_1/c", "property": "orbital make-up of the electronic states", "method": {"name": "r²SCAN, with Löwdin's projections of the states", "program": "our DFT code", "known_error": "In our tests on 61 crystals, our DFT code and VASP agreed within 0.05 eV on a centre and 1 point on a share nine times in ten, but another choice of orbitals often changes a share by 10 to 60% of itself, and typically moves a centre by 0.1 eV, or by 0.3 for an early metal's d and 0.7 for a metal's p."}, "notes": ["Our DFT code projects the states on free atoms' orbitals, made orthogonal by Löwdin's method, and our own script averages over energy, so counts and shares are approximate.", "A shell's centre is the mean energy of the middle 80% of its filled states, over all its element's atoms, and its marks are the means around their 10% and 90% points. Its count includes its share of the bonds, so a formally empty shell has one too.", "What a shell has below the lowest energy that is counted, as in the 2s bands of N, O and F, is left out, so its count can be short.", "Energies are from the valence-band top, and states are counted down to −12 eV. A shell may have gaps between its marks, so its centre is a mean and needn't be a level. Weight in a distant band can pull a mark far out, and the centre too.", "The shares of the highest filled and the lowest empty state are means over any states that are degenerate with them. Those within 0.3 eV can differ, since a flatter band nearby can outweigh that state.", "The rest of the states lies in shells that aren't named, such as most elements' outer s, or in no orbital, as between the atoms. Most metals' empty p shells aren't projected on, so their neighbours' counts and shares take in part of that weight.", "The d shell of La is wide enough to take in part of the neighbours' states, so its weight in the filled states can be too high.", "The f shell of La is empty in the free atom, so its count is mixed in from other states, and its weight in the filled states depends much on the projection.", "r²SCAN puts the empty f levels of La too low, so their share of the lowest empty states can be too high.", "The remaining notes are on the crystal's structure and ground state.", "The gap in r²SCAN is typically 20 to 30% too narrow, by our tests."], "structure": {"cell": {"a": 5.995, "b": 7.397, "c": 11.405, "beta": 117.04}, "sites": [["La", "4e", 0.0249, 0.0055, 0.3011], ["La", "4e", 0.2977, 0.6591, 0.5682], ["Mo", "4e", 0.3506, 0.218, 0.585], ["N", "4e", 0.1309, 0.1671, 0.1362], ["N", "4e", 0.266, 0.5196, 0.0572], ["N", "4e", 0.2794, 0.1773, 0.9234], ["N", "4e", 0.3108, 0.7473, 0.7971]], "relaxed_in": "r²SCAN", "starting_structure": "a guess, made by putting other elements into another crystal's structure, and relaxing or resizing it with learned potentials"}, "values": {"filled_shells": {"La 5d": {"electrons_per_atom": 1.3, "centre_eV": -2.34, "lower_mark_eV": -3.9, "upper_mark_eV": -0.9}, "La 4f": {"electrons_per_atom": 0.2, "centre_eV": -1.41, "lower_mark_eV": -3.4, "upper_mark_eV": -0.4}, "Mo 4d": {"electrons_per_atom": 3.8, "centre_eV": -3.53, "lower_mark_eV": -4.1, "upper_mark_eV": -2.6}, "N 2p": {"electrons_per_atom": 3.9, "centre_eV": -2.04, "lower_mark_eV": -3.8, "upper_mark_eV": -0.6}}, "shares_within_0.3_eV_of_the_valence_band_top_percent": {"N 2p": 86, "La 5d": 5, "La 4f": 4, "Mo 4d": 1, "the rest": 4}, "shares_within_0.3_eV_of_the_conduction_band_bottom_percent": {"La 5d": 41, "Mo 4d": 31, "N 2p": 13, "La 4f": 11, "the rest": 5}, "shares_of_the_highest_filled_state_percent": {"N 2p": 87, "La 5d": 5, "La 4f": 4, "the rest": 4}, "shares_of_the_lowest_empty_state_percent": {"La 5d": 47, "Mo 4d": 31, "N 2p": 11, "La 4f": 6, "the rest": 5}}, "ground_state": {"method": "r²SCAN", "program": "our DFT code", "energy_above_hull_meV_per_atom": 0, "magnetic_order": "none"}, "run_times": {"this_property": ["Our DFT code, r²SCAN single point with density of states (28 atoms, 60 k-points, 480-point k-mesh for the density of states): 1.7 min on 16 vCPUs (AMD EPYC)."]}}